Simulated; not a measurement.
{"material": "amorphous Ge₃₈Te₆₂", "family": "chalcogenide glasses", "design": {"Ge": 38, "As": 0, "Sb": 0, "Si": 0, "Ga": 0, "chalcogens": {"Te": 100}}, "nominal_atomic_percent": {"Ge": 38, "Te": 62.0}, "method": "One small cell of this glass, which a learned potential quenched from the melt. r²SCAN-D3 in the DFT code relaxed the atoms without spin, in a cell whose volume the potential had set, and HSE06 was run on the result. A gap lies between a cell's highest filled and lowest empty levels at Γ. The gap without tail states leaves about four orbitals per hundred atoms out of each band. The formation energy is from the elements' crystals, with no correction. The quench is many orders of magnitude faster than any real melt's, and the glass has no hydrogen or pores, so a deposited film may be denser or lighter. This composition may crystallise or unmix when it is really melted. In tests r²SCAN-D3 lowered the potential's resting cells by 20 to 75 meV/atom, so the potential's structures are approximate.", "check_against_measurements": "None of these values has been checked against measurements.", "atoms_in_the_cell": {"Ge": 30, "Te": 49}, "shows_crystalline_order": false, "formation_energy_ev_per_atom": 0.044, "r2scan_gap_ev": 0.392, "r2scan_gap_without_tail_states_ev": 0.893, "hse06_gap_ev": 0.592, "hse06_gap_without_tail_states_ev": 1.185, "relaxation": {"converged": true, "steps": 31, "energy_change_ev": -2.351, "largest_force_left_ev_per_angstrom": 0.053}, "structure_from_the_learned_potential": {"cubic_cell_side_angstrom": 13.744, "positions_angstrom": {"Ge": [[6.636, 5.408, 11.265], [13.487, 0.396, 2.242], [11.996, 6.795, 6.307], [7.271, 8.28, 3.317], [13.121, 0.767, 11.654], [9.385, 1.221, 11.381], [0.081, 11.306, 4.605], [3.261, 0.004, 10.202], [9.549, 5.926, 8.717], [3.593, 0.633, 1.727], [6.075, 11.62, 9.22], [3.611, 6.995, 4.142], [2.025, 3.711, 3.029], [6.948, 1.419, 12.289], [5.995, 12.961, 13.181], [8.594, 9.165, 7.388], [4.217, 10.532, 1.627], [10.63, 11.253, 10.219], [3.327, 9.684, 7.174], [11.714, 7.435, 10.701], [12.448, 10.231, 0.941], [10.541, 9.822, 4.442], [13.65, 8.811, 13.001], [4.995, 7.241, 10.402], [6.102, 4.488, 1.061], [4.347, 9.373, 11.559], [9.655, 3.846, 0.555], [4.802, 1.971, 6.187], [2.674, 4.983, 8.062], [10.528, 2.282, 4.002]], "Te": [[1.041, 2.864, 8.287], [5.701, 8.163, 8.071], [7.104, 0.714, 5.894], [2.48, 6.038, 1.99], [12.723, 1.606, 5.303], [4.911, 11.946, 6.503], [1.221, 2.317, 0.952], [8.578, 3.037, 5.607], [2.994, 0.231, 7.086], [5.087, 3.528, 12.408], [5.909, 0.569, 9.783], [6.031, 8.644, 1.068], [9.268, 6.366, 6.131], [1.891, 12.845, 3.353], [11.385, 12.432, 4.777], [9.721, 7.626, 2.498], [3.388, 12.998, 12.919], [13.291, 9.54, 10.479], [6.689, 10.659, 11.931], [8.162, 5.938, 13.464], [1.547, 2.326, 10.982], [2.565, 8.815, 13.482], [6.013, 12.655, 2.078], [8.69, 11.808, 8.283], [12.453, 6.475, 13.027], [12.186, 5.536, 8.866], [9.868, 0.156, 2.637], [0.371, 4.061, 5.055], [13.343, 9.125, 3.21], [6.098, 6.236, 4.446], [7.73, 2.23, 1.348], [10.255, 1.33, 8.864], [12.381, 13.298, 9.264], [11.238, 2.801, 12.419], [3.497, 9.6, 4.054], [9.127, 8.044, 10.276], [13.507, 12.543, 13.726], [5.1, 4.118, 7.676], [3.044, 10.862, 9.826], [1.964, 6.833, 6.274], [11.28, 4.317, 2.529], [9.724, 12.571, 12.439], [8.126, 3.94, 9.586], [2.581, 6.225, 10.361], [7.745, 10.362, 4.886], [11.423, 9.369, 7.041], [9.85, 9.88, 0.754], [0.725, 10.875, 7.069], [4.408, 2.755, 3.653]]}}, "structure_relaxed_by_dft": {"cubic_cell_side_angstrom": 13.744, "positions_angstrom": {"Ge": [[7.146, 5.405, 11.059], [13.629, 0.228, 2.612], [12.211, 6.854, 6.356], [7.383, 8.081, 3.342], [12.446, 13.717, 11.931], [9.417, 1.468, 11.443], [13.642, 11.716, 4.894], [3.254, 0.408, 10.242], [9.776, 5.701, 8.612], [3.992, 0.448, 2.125], [5.85, 11.811, 9.32], [3.861, 6.921, 3.872], [1.979, 3.717, 2.747], [6.929, 1.402, 12.075], [5.966, 13.128, 13.325], [8.148, 9.147, 7.369], [4.427, 10.585, 1.654], [10.311, 11.097, 10.152], [3.105, 9.904, 7.576], [11.747, 7.45, 10.845], [12.584, 10.136, 1.034], [10.481, 9.876, 4.312], [0.06, 8.715, 13.139], [4.954, 7.272, 10.267], [6.266, 4.583, 0.921], [4.186, 9.424, 11.462], [9.72, 3.88, 0.627], [4.188, 2.016, 5.819], [2.811, 4.976, 7.841], [10.512, 2.182, 4.009]], "Te": [[1.0, 2.993, 8.06], [5.4, 8.408, 7.835], [6.611, 0.624, 5.539], [2.518, 6.053, 1.756], [12.775, 1.632, 5.286], [4.554, 12.002, 6.697], [0.61, 2.372, 1.047], [8.426, 2.757, 5.544], [2.636, 0.177, 7.475], [5.394, 3.602, 12.209], [6.027, 0.806, 9.606], [6.369, 8.787, 1.056], [9.691, 5.845, 6.009], [2.315, 13.285, 3.831], [10.895, 12.52, 5.26], [9.898, 7.559, 2.525], [3.45, 0.109, 13.271], [13.237, 9.597, 10.73], [6.437, 10.843, 12.102], [8.568, 5.985, 13.35], [1.63, 2.527, 10.737], [2.764, 8.83, 13.643], [6.335, 12.966, 2.267], [8.383, 11.71, 8.24], [12.676, 6.338, 13.034], [12.452, 5.707, 8.968], [10.274, 13.613, 2.724], [0.524, 4.031, 4.974], [13.372, 9.447, 3.459], [6.28, 5.974, 4.422], [7.811, 2.313, 1.324], [10.347, 1.367, 8.968], [12.113, 12.876, 9.118], [11.359, 2.783, 12.631], [3.591, 9.507, 3.967], [9.192, 7.852, 10.157], [0.038, 12.295, 0.173], [5.126, 3.944, 7.549], [2.66, 10.957, 10.047], [2.146, 6.653, 5.873], [11.178, 4.395, 2.726], [9.902, 12.754, 12.417], [8.231, 3.677, 9.216], [2.42, 6.472, 9.938], [7.612, 10.201, 4.855], [11.065, 9.229, 7.033], [9.916, 9.927, 0.946], [0.229, 10.015, 7.025], [4.512, 2.948, 2.871]]}}, "run_times": ["a learned potential's quench at 0.5 K/ps in LAMMPS, 4 melts to a run, 4 runs (400 atoms): 4,175 to 5,185 s each on 4 vCPUs (AMD EPYC, Intel Xeon).", "a learned potential's quench of 6 small cells in LAMMPS (79 atoms): 193 s on 4 vCPUs (AMD EPYC).", "r²SCAN-D3 relaxation, 6 runs (79 atoms): 114 to 786 s each on 16 vCPUs (AMD EPYC, Intel Xeon).", "r²SCAN-D3 single point, 6 runs (79 atoms): 8 to 24 s each on 16 vCPUs (AMD EPYC, Intel Xeon).", "HSE06 single point, 6 runs (79 atoms): 24 to 66 s each on 16 vCPUs (AMD EPYC, Intel Xeon)."]}